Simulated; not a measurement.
{"material": "Pnma HfSi(001) on P6₃mc CdS(11-20)", "family": "metals on semiconductors and insulators", "design": {"substrate": "CdS", "film": "HfSi", "fit": 1}, "method": "One abrupt interface between two stoichiometric slabs in vacuum, at 0 K, with the film strained to the substrate. Indices are on the axes of each space group's standard setting. Each crystal was relaxed beforehand in r²SCAN+rVV10 in VASP. The learned potential PET-MAD ranked its faces and endings, and with D3 chose the arrangement, and but for magnetic metals and some other magnets set the film's thinning and inner displacements and each slab's far face, which DFT holds as they are. r²SCAN+rVV10 in our DFT code (PAW, 480 eV, dipole correction) relaxed up to 6 Å on each side of the interface, and the same atoms of each slab alone, for up to three pairs of endings. The values are those of the pair with the highest work of separation less the cost of its two cuts, which is the potential's less what the bare slabs gain in DFT. Band edges are those of the unstrained bulk crystals in HSE06, plus any spin–orbit shift from r²SCAN in VASP, lined up by the atoms' potentials in each slab's middle, and followed to the interface along any field there.", "check_against_measurements": {"summary": "The barriers were compared with published measurements on 249 pairs, whatever face was measured and with a pair's two barriers related by its measured gap, and were 0.45 eV off for electrons and 0.53 for holes (root mean square), with the largest misses on wide gaps. Their differences between two substrates under one metal beat predicting none, though for electrons only narrowly without the gaps of over 5 eV, but those between two metals on one substrate didn't: they were 0.44 eV off against 0.38, though 70% of those measured at 0.2 eV or more had the right sign. The works were compared with those of 62 pairs, mostly from liquid drops on ceramics or glass and then raised by 28% (the median by which the solid metals' calculated surface energies exceed their liquids' measured surface tensions), and were 0.76 J/m² too high on average, most of all on nitrides, SiC and diamond, and their differences were worse than predicting none (1.04 against 0.54 J/m²). The dipole is unchecked. Where two metals' barriers were calculated to differ by 0.65 eV or more, the measured difference was typically a third of that, so a ranking of metals is the calculation's, and may not hold in real contacts. The 25 electron barriers that were calculated at 0.6 eV or less, with 1.5 eV or more for holes, were 0.5 eV too low on average. About a fifth of the library was added after this comparison: most of its magnets, ordered alloys and semimetals, every crystal of over 24 atoms, and those with Pr, Nd or a noble gas. Eleven electron barriers with those metals, seven of them Cr's, were then 0.77 eV off, or 0.43 without Cr on BN, which was 2.2 eV too low. Three more were stopped unfinished.", "properties": {"electron barrier": {"bar": "missed, with an error in a change of substrate of 0.63 eV, against a bar of 0.40 and 1.31 for predicting no change", "least_change_taken_as_resolved": "0.65 eV"}, "hole barrier": {"bar": "missed, with an error in a change of substrate of 0.80 eV, against a bar of 0.40 and 1.71 for predicting no change", "least_change_taken_as_resolved": "0.8 eV"}}, "failed": {"a barrier's change between two metals on one substrate": "an error of 0.44 eV, against a bar of 0.40 and 0.38 for predicting no change", "work of separation": "an error in a change of 1.04 J/m², against a bar of 0.45 and 0.54 for predicting no change"}}, "known_limit": "Against measurements of liquid metals on crystals with a gap, this method's works of separation did worse than predicting no change. They are those of ideal, clean faces, and can be many times the measured ones, above all on diamond, SiC and nitrides.", "warnings": ["Nothing tests how far the two crystals would react in time, or whether this interface could be grown. Other faces, endings or oxygen contents can give very different values."], "caution": "Some of these results are doubtful; see the notes after them.", "substrate": {"formula": "CdS", "space_group": "P6_3mc", "lattice_lengths_A": [4.149, 4.149, 6.761], "face": "(11-20)", "cells_in_the_ending": 1, "outer_planes_before_relaxing": "Cd₂S₂, Cd₂S₂ at 2.1 Å", "on_the_relaxed_bare_face": "each element's outermost atom lies at a depth of 0.0 Å for S and 0.6 Å for Cd", "hse06_gap_eV": 2.19, "r2scan_rvv10_gap_without_spin_orbit_coupling_eV": 1.59, "spin_orbit_coupling_included": true, "bare_ionisation_energy_eV": 6.67, "bare_electron_affinity_eV": 4.48}, "film": {"formula": "HfSi", "space_group": "Pnma", "lattice_lengths_A": [6.853, 3.761, 5.218], "face": "(001)", "cells_in_the_ending": 1, "outer_planes_before_relaxing": "HfSi, HfSi at 1.3 Å, HfSi at 2.6 Å", "on_the_relaxed_bare_face": "each element's outermost atom lies at a depth of 0.0 Å for Si and 0.2 Å for Hf", "note": "The lattice lengths are the unstrained crystal's, and the bare levels the strained film's.", "bare_work_function_eV": 3.85}, "fit": "2 cells of HfSi(001) on 1 of CdS(11-20), with [100] along [0001], in 48.6 Å² and 76 atoms; the film is strained by −1.4% and −4.5% in the plane and +1.6% along its normal", "values": {"electron_barrier_eV": 0.26, "hole_barrier_eV": 1.94, "work_of_separation_J_per_m2": 1.28, "shortest_distance_across_A": 2.38, "interface_dipole_eV": -0.89}, "standard_errors": {"electron_barrier_eV": 0.2, "hole_barrier_eV": 0.2, "interface_dipole_eV": 0.2}, "definitions": {"electron_barrier_eV": "The substrate's conduction edge less the Fermi level.", "hole_barrier_eV": "The Fermi level less the substrate's valence edge.", "work_of_separation_J_per_m2": "The energy to part the interface into two relaxed slabs, with the film still strained.", "shortest_distance_across_A": "The shortest distance between an atom of the substrate and one of the film.", "interface_dipole_eV": "How far joining raises the film's levels against the substrate's, from where a common vacuum level puts them.", "standard_errors": "Rough allowances for tied endings, a field in a slab, charge in r²SCAN's bands or a semimetal's gap on the k-mesh. They aren't statistical, and leave out the method's own error."}, "search": ["the learned potential PET-MAD, with D3's dispersion, relaxed 32 placings, and has a work of separation of 1.39 J/m² for this one", "CdS ends, before relaxing and in one cell of its face, in Cd₂S₂, Cd₂S₂ at 2.1 Å", "HfSi ends, before relaxing and in one cell of its face, in HfSi, HfSi at 1.3 Å, HfSi at 2.6 Å"], "other_endings": [], "bonding": "shortest distance across 2.38 Å (Hf–S, the film's atom first); contacts within 1.17 times their covalent radii and 0.7 Å of both atoms' shortest: Hf–S 6.2 per nm² at 2.38–3.07 Å, Si–Cd 4.1 per nm² at 2.65–2.74 Å, Hf–Cd 4.1 per nm² at 2.97–2.99 Å", "structure": {"cell_A": [[6.761, 0.0, 0.0], [0.0, 7.187, 0.0], [0.0, 0.0, 44.8]], "symbols": "Cd Cd S S Cd Cd S S Cd Cd S S Cd Cd S S Cd Cd S S Cd Cd S S Cd Cd S S Cd Cd S S Cd Cd S S Hf Si Si Hf Hf Si Si Hf Hf Si Si Hf Hf Si Si Hf Hf Si Si Hf Hf Si Si Hf Hf Si Si Hf Hf Si Si Hf Hf Si Si Hf Hf Si Si Hf", "substrate_atoms": 36, "positions_from_the_learned_potential_A": [[6.43, 4.38, 7.78], [3.05, 2.8, 7.78], [4.12, 4.92, 7.17], [0.74, 2.27, 7.16], [6.75, 1.17, 9.28], [3.37, 6.02, 9.29], [4.19, 1.24, 9.38], [0.81, 5.95, 9.38], [6.74, 4.77, 11.48], [3.36, 2.42, 11.48], [4.19, 4.81, 11.41], [0.81, 2.37, 11.41], [0.0, 1.2, 13.5], [3.38, 5.99, 13.5], [4.22, 1.2, 13.5], [0.84, 5.99, 13.5], [0.0, 4.79, 15.58], [3.38, 2.4, 15.58], [4.22, 4.79, 15.58], [0.84, 2.4, 15.58], [0.0, 1.2, 17.65], [3.38, 5.99, 17.65], [4.22, 1.2, 17.65], [0.84, 5.99, 17.65], [0.09, 4.77, 19.76], [3.31, 2.43, 19.63], [4.31, 4.75, 19.63], [0.78, 2.34, 19.82], [6.63, 1.04, 21.8], [3.62, 5.99, 21.69], [4.08, 1.3, 21.75], [1.1, 5.99, 21.77], [0.84, 5.28, 24.2], [2.59, 1.76, 23.71], [5.06, 4.79, 23.39], [0.06, 1.64, 24.32], [1.16, 1.67, 37.51], [6.09, 3.47, 37.64], [2.82, 3.47, 36.52], [4.74, 1.67, 36.29], [0.3, 3.47, 35.0], [2.24, 1.67, 34.96], [5.6, 1.67, 33.72], [3.68, 3.47, 33.66], [1.34, 1.68, 32.37], [6.18, 3.47, 32.28], [2.8, 3.47, 31.1], [4.72, 1.68, 31.01], [0.31, 3.47, 29.74], [2.21, 1.68, 29.63], [5.62, 1.68, 28.44], [3.68, 3.46, 28.36], [1.34, 1.66, 26.97], [6.22, 3.5, 27.05], [2.78, 3.52, 25.74], [4.78, 1.69, 25.78], [1.16, 5.27, 37.51], [6.09, 7.06, 37.64], [2.82, 7.07, 36.52], [4.74, 5.27, 36.29], [0.3, 7.06, 35.0], [2.24, 5.27, 34.96], [5.6, 5.27, 33.72], [3.68, 7.06, 33.66], [1.34, 5.27, 32.37], [6.18, 7.06, 32.28], [2.8, 7.06, 31.1], [4.72, 5.27, 31.01], [0.31, 7.07, 29.74], [2.22, 5.27, 29.65], [5.61, 5.27, 28.47], [3.69, 7.07, 28.38], [1.39, 5.28, 27.09], [6.2, 7.04, 27.04], [2.83, 7.03, 25.74], [4.75, 5.25, 25.69]], "relaxed_positions_A": [[6.43, 4.38, 7.78], [3.05, 2.8, 7.78], [4.12, 4.92, 7.17], [0.74, 2.27, 7.16], [6.75, 1.17, 9.28], [3.37, 6.02, 9.29], [4.19, 1.24, 9.38], [0.81, 5.95, 9.38], [6.74, 4.77, 11.48], [3.36, 2.42, 11.48], [4.19, 4.81, 11.41], [0.81, 2.37, 11.41], [0.0, 1.2, 13.5], [3.38, 5.99, 13.5], [4.22, 1.2, 13.5], [0.84, 5.99, 13.5], [0.0, 4.79, 15.58], [3.38, 2.4, 15.58], [4.22, 4.79, 15.58], [0.84, 2.4, 15.58], [0.0, 1.2, 17.65], [3.38, 5.99, 17.65], [4.22, 1.2, 17.65], [0.84, 5.99, 17.65], [0.09, 4.77, 19.77], [3.31, 2.43, 19.66], [4.31, 4.75, 19.61], [0.78, 2.34, 19.8], [6.61, 1.06, 21.8], [3.63, 6.03, 21.68], [4.07, 1.33, 21.79], [1.11, 6.0, 21.75], [0.82, 5.34, 24.22], [2.57, 1.75, 23.8], [5.07, 4.81, 23.36], [0.03, 1.63, 24.29], [1.18, 1.66, 37.56], [6.11, 3.46, 37.69], [2.84, 3.46, 36.57], [4.76, 1.66, 36.33], [0.32, 3.46, 35.04], [2.26, 1.66, 35.01], [5.62, 1.66, 33.77], [3.7, 3.46, 33.71], [1.36, 1.66, 32.42], [6.2, 3.46, 32.33], [2.82, 3.46, 31.15], [4.74, 1.66, 31.06], [0.31, 3.46, 29.78], [2.22, 1.66, 29.66], [5.65, 1.66, 28.47], [3.72, 3.44, 28.4], [1.37, 1.65, 27.05], [6.24, 3.49, 27.02], [2.8, 3.5, 25.77], [4.79, 1.67, 25.8], [1.18, 5.25, 37.56], [6.11, 7.05, 37.69], [2.84, 7.05, 36.57], [4.76, 5.25, 36.33], [0.32, 7.05, 35.04], [2.26, 5.25, 35.01], [5.62, 5.25, 33.77], [3.7, 7.05, 33.71], [1.36, 5.26, 32.42], [6.2, 7.05, 32.33], [2.82, 7.05, 31.15], [4.74, 5.26, 31.06], [0.31, 7.05, 29.78], [2.23, 5.25, 29.67], [5.62, 5.26, 28.49], [3.72, 7.07, 28.41], [1.41, 5.26, 27.13], [6.22, 7.02, 27.02], [2.84, 7.02, 25.74], [4.75, 5.24, 25.68]], "largest_force_eV_per_A": 0.024}, "notes_on_the_results": {"warnings": ["The Fermi level has reached r²SCAN's own conduction band, whose carriers hold it back, so the barriers are less sure. The edges are read just behind the relaxed atoms."]}, "run_times": ["structure search with the learned potential PET-MAD and D3 (76 atoms): 159 s on 16 vCPUs (AMD EPYC).", "r²SCAN+rVV10 potentials and edges of a bulk crystal in our DFT code (4 atoms): 5 s on 16 vCPUs (Intel Xeon).", "HSE06 band edges of a bulk crystal in our DFT code (4 atoms): 23 s on 16 vCPUs (Intel Xeon).", "r²SCAN+rVV10 relaxation of a slab in our DFT code, 3 runs (36 to 76 atoms): 16 to 231 s each on 16 vCPUs (AMD EPYC, Intel Xeon).", "r²SCAN+rVV10 single point of a slab in our DFT code, 3 runs (36 to 76 atoms): 78 to 310 s each on 16 vCPUs (Intel Xeon)."]}